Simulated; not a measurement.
{"formula": "AcSF", "space_group": "P4/nmm", "property": "effective masses", "method": {"name": "r²SCAN without spin–orbit coupling or phonons, as the bare bands' conductivity masses, averaged over each edge's carriers at 300 K", "program": "The DFT code and BoltzTraP2 26.3.1", "known_error": "In our tests against HSE06 with spin–orbit coupling, r²SCAN's mean masses were 8% off for the electrons of 12 semiconductors and 13% off for the holes of nine, which were mostly too light."}, "notes": ["A carrier's mass is the harmonic mean over directions.", "The distance to the next band is the least at one k-point, among the states within 0.1 eV of the edge.", "Spin–orbit coupling on its heavy atoms can change the masses markedly.", "The remaining notes are on the crystal's structure and ground state.", "The gap in r²SCAN is typically 20 to 30% too narrow, by our tests."], "values": {"electron_mass_mₑ": 0.44, "electron_masses_by_direction_mₑ": {"in the ab plane": 0.34, "along c": 0.95}, "electron_density_of_states_mass_mₑ": 0.48, "effective_density_of_conduction_states_at_300_K_per_cm3": 8.4e+18, "conduction_bottom_at": "Γ", "distance_to_the_next_conduction_band_eV": 1.43, "hole_mass_mₑ": 1.4, "hole_masses_by_direction_mₑ": {"in the ab plane": 1.7, "along c": 1.0}, "hole_density_of_states_mass_mₑ": 3.1, "effective_density_of_valence_states_at_300_K_per_cm3": 1.4e+20, "valence_top_at": "Γ", "distance_to_the_next_valence_band_eV": 0.0}, "structure": {"origin_choice": 2, "cell": {"a": 4.218, "c": 7.1}, "sites": [["Ac", "2c", 0.25, 0.25, 0.2299], ["S", "2c", 0.25, 0.25, 0.6566], ["F", "2a", 0.75, 0.25, 0]], "relaxed_in": "r²SCAN", "starting_structure": "a guess, made by putting other elements into another crystal's structure, and relaxing or resizing it with learned potentials"}, "ground_state": {"method": "r²SCAN", "program": "dft", "energy_above_hull_meV_per_atom": 0, "magnetic_order": "none"}, "run_times": {"this_property": ["r²SCAN single point with band energies, 6 runs (6 atoms, 64 k-points): from 9 s (bands at 50 k-points) to 18 s (bands at 320 k-points) on 4 vCPUs (AMD EPYC), summing to 90 s.", "BoltzTraP2, band interpolation and Boltzmann transport (6 atoms, 4 bands, 737 irreducible k-points): 29 s on 4 vCPUs (AMD EPYC).", "Together these used 7.9 vCPU-minutes."]}}